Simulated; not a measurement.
{"series": "Selective deposition: CoCp₂ [bis(cyclopentadienyl)cobalt] on a layer of each inhibitor on bare Co(0001)", "what_changes": "the inhibitor", "about": "These values are gathered from the members' own records, and the series may have further members that aren't given here. A pair of members is compared in the methods that have both. The methods disagree on it if two put it in opposite orders, each by more than any stated margin, and it's otherwise too close to tell if one is within that margin. Signs are counted likewise. A percentage is null where the mean size is within the margin. Agreement between methods doesn't show that they're right.", "quantities": [{"quantity": "the whole precursor's adsorption energy on the full layer, in eV", "methods_and_checks": ["Plane-wave PAW DFT on slabs in the DFT code. Learned potentials proposed the structures, r²SCAN+rVV10 converged them, and any other method is a single point on those. Energies have no zero-point terms. Each member has the fastest of its searched reactions, by transition-state theory at 250 °C and 10 Pa, so the sort can change along the series. A product can fall back until its by-product leaves, or until a further step uses it up, which is assumed to take a second. An H atom that splits off an arriving molecule on a metal is assumed not to return. The layer is one packing in a small periodic cell, on an ideal slab, and a missing molecule repeats in every cell. A real layer has a range of gaps, and boundaries and dirt, and can spread aside to make room. A co-reactant can also change it, as by hydrolysing a silane's remaining ligands. So these numbers don't say whether a real film grows. No barrier in a layer has been checked against a measurement. Forty cases on layers were searched again, from another seed and with twice the effort. In r²SCAN+rVV10, 76 bound states moved by 0.06 eV on average (5% of the binding), and three were lower by 0.2 to 0.9 eV. 126 reactions' tops moved by 0.15 eV (13% of their mean distance from the gas's level): 12 were lower by 0.2 to 1.3 eV, and 14 higher by 0.2 to 1.0. So the fastest rate at 250 °C moved over a hundredfold on 17 of 75 faces. Both searches share their potentials and their rules for sites, and can miss the same path. These are calculated steps on ideal slabs, and no forecast of whether or where a film grows, even where the methods agree. A rule that we built on such steps called 22 of 50 published cases of selective deposition rightly (44%), where always saying “no selectivity” gets 25."], "members": [{"member": "AcOH [acetic acid]", "r²SCAN+rVV10": -0.35, "rev-vdW-DF2": -0.28, "optB88-vdW": -0.43}, {"member": "SiMe₂(NMe₂)₂ [bis(dimethylamino)dimethylsilane]", "r²SCAN+rVV10": -1.02, "rev-vdW-DF2": -1.04, "optB88-vdW": -1.19}, {"member": "SiMe₃(NMe₂) [(dimethylamino)trimethylsilane]", "r²SCAN+rVV10": -0.71, "rev-vdW-DF2": -0.64, "optB88-vdW": -0.88}, {"member": "aniline", "r²SCAN+rVV10": -0.73, "rev-vdW-DF2": -0.93, "optB88-vdW": -1.15}]}, {"quantity": "the energy of the fastest reaction's top on the full layer, from the reactants, in eV", "methods_and_checks": ["Plane-wave PAW DFT on slabs in the DFT code. Learned potentials proposed the structures, r²SCAN+rVV10 converged them, and any other method is a single point on those. Energies have no zero-point terms. Each member has the fastest of its searched reactions, by transition-state theory at 250 °C and 10 Pa, so the sort can change along the series. A product can fall back until its by-product leaves, or until a further step uses it up, which is assumed to take a second. An H atom that splits off an arriving molecule on a metal is assumed not to return. The layer is one packing in a small periodic cell, on an ideal slab, and a missing molecule repeats in every cell. A real layer has a range of gaps, and boundaries and dirt, and can spread aside to make room. A co-reactant can also change it, as by hydrolysing a silane's remaining ligands. So these numbers don't say whether a real film grows. No barrier in a layer has been checked against a measurement. Forty cases on layers were searched again, from another seed and with twice the effort. In r²SCAN+rVV10, 76 bound states moved by 0.06 eV on average (5% of the binding), and three were lower by 0.2 to 0.9 eV. 126 reactions' tops moved by 0.15 eV (13% of their mean distance from the gas's level): 12 were lower by 0.2 to 1.3 eV, and 14 higher by 0.2 to 1.0. So the fastest rate at 250 °C moved over a hundredfold on 17 of 75 faces. Both searches share their potentials and their rules for sites, and can miss the same path. These are calculated steps on ideal slabs, and no forecast of whether or where a film grows, even where the methods agree. A rule that we built on such steps called 22 of 50 published cases of selective deposition rightly (44%), where always saying “no selectivity” gets 25."], "members": [{"member": "AcOH [acetic acid]", "note": "CoCp₂ → C₁₀H₉Co* + H*, by C–H scission. Somewhere on its path inhibitors have moved across the face, with no barrier calculated for that.", "r²SCAN+rVV10": 2.34, "rev-vdW-DF2": 2.33, "optB88-vdW": 2.21}, {"member": "SiMe₂(NMe₂)₂ [bis(dimethylamino)dimethylsilane]", "note": "CoCp₂ → C₁₀H₉Co* + H*, by C–H scission.", "r²SCAN+rVV10": -0.88, "rev-vdW-DF2": -0.92, "optB88-vdW": -0.95}, {"member": "SiMe₃(NMe₂) [(dimethylamino)trimethylsilane]", "note": "CoCp₂ → C₁₀H₉Co* + H*, by C–H scission. Somewhere on its path inhibitors have moved across the face, with no barrier calculated for that.", "r²SCAN+rVV10": -0.06, "rev-vdW-DF2": -0.26, "optB88-vdW": -0.44}, {"member": "aniline", "note": "CoCp₂ → C₁₀H₉Co* + H*, by C–H scission. Somewhere on its path inhibitors have moved across the face, with no barrier calculated for that.", "r²SCAN+rVV10": 0.27, "rev-vdW-DF2": 0.01, "optB88-vdW": -0.1}]}, {"quantity": "the whole precursor's adsorption energy on the layer with one molecule missing, in eV", "methods_and_checks": ["Plane-wave PAW DFT on slabs in the DFT code. Learned potentials proposed the structures, r²SCAN+rVV10 converged them, and any other method is a single point on those. Energies have no zero-point terms. Each member has the fastest of its searched reactions, by transition-state theory at 250 °C and 10 Pa, so the sort can change along the series. A product can fall back until its by-product leaves, or until a further step uses it up, which is assumed to take a second. An H atom that splits off an arriving molecule on a metal is assumed not to return. The layer is one packing in a small periodic cell, on an ideal slab, and a missing molecule repeats in every cell. A real layer has a range of gaps, and boundaries and dirt, and can spread aside to make room. A co-reactant can also change it, as by hydrolysing a silane's remaining ligands. So these numbers don't say whether a real film grows. No barrier in a layer has been checked against a measurement. Forty cases on layers were searched again, from another seed and with twice the effort. In r²SCAN+rVV10, 76 bound states moved by 0.06 eV on average (5% of the binding), and three were lower by 0.2 to 0.9 eV. 126 reactions' tops moved by 0.15 eV (13% of their mean distance from the gas's level): 12 were lower by 0.2 to 1.3 eV, and 14 higher by 0.2 to 1.0. So the fastest rate at 250 °C moved over a hundredfold on 17 of 75 faces. Both searches share their potentials and their rules for sites, and can miss the same path. These are calculated steps on ideal slabs, and no forecast of whether or where a film grows, even where the methods agree. A rule that we built on such steps called 22 of 50 published cases of selective deposition rightly (44%), where always saying “no selectivity” gets 25."], "members": [{"member": "AcOH [acetic acid]", "r²SCAN+rVV10": -0.52, "rev-vdW-DF2": -0.7, "optB88-vdW": -0.91}, {"member": "SiMe₃(NMe₂) [(dimethylamino)trimethylsilane]", "r²SCAN+rVV10": -1.14, "rev-vdW-DF2": -1.14, "optB88-vdW": -1.36}, {"member": "aniline", "r²SCAN+rVV10": -1.02, "rev-vdW-DF2": -1.03, "optB88-vdW": -1.18}]}, {"quantity": "the energy of the fastest reaction's top on the layer with one molecule missing, from the reactants, in eV", "methods_and_checks": ["Plane-wave PAW DFT on slabs in the DFT code. Learned potentials proposed the structures, r²SCAN+rVV10 converged them, and any other method is a single point on those. Energies have no zero-point terms. Each member has the fastest of its searched reactions, by transition-state theory at 250 °C and 10 Pa, so the sort can change along the series. A product can fall back until its by-product leaves, or until a further step uses it up, which is assumed to take a second. An H atom that splits off an arriving molecule on a metal is assumed not to return. The layer is one packing in a small periodic cell, on an ideal slab, and a missing molecule repeats in every cell. A real layer has a range of gaps, and boundaries and dirt, and can spread aside to make room. A co-reactant can also change it, as by hydrolysing a silane's remaining ligands. So these numbers don't say whether a real film grows. No barrier in a layer has been checked against a measurement. Forty cases on layers were searched again, from another seed and with twice the effort. In r²SCAN+rVV10, 76 bound states moved by 0.06 eV on average (5% of the binding), and three were lower by 0.2 to 0.9 eV. 126 reactions' tops moved by 0.15 eV (13% of their mean distance from the gas's level): 12 were lower by 0.2 to 1.3 eV, and 14 higher by 0.2 to 1.0. So the fastest rate at 250 °C moved over a hundredfold on 17 of 75 faces. Both searches share their potentials and their rules for sites, and can miss the same path. These are calculated steps on ideal slabs, and no forecast of whether or where a film grows, even where the methods agree. A rule that we built on such steps called 22 of 50 published cases of selective deposition rightly (44%), where always saying “no selectivity” gets 25."], "members": [{"member": "AcOH [acetic acid]", "note": "CoCp₂ → C₁₀H₉Co* + H*, by C–H scission. Somewhere on its path inhibitors have moved across the face, with no barrier calculated for that.", "r²SCAN+rVV10": 0.72, "rev-vdW-DF2": 0.41, "optB88-vdW": 0.4}, {"member": "SiMe₃(NMe₂) [(dimethylamino)trimethylsilane]", "note": "CoCp₂ → C₁₀H₉Co* + H*, by C–H scission.", "r²SCAN+rVV10": -0.76, "rev-vdW-DF2": -0.85, "optB88-vdW": -0.94}, {"member": "aniline", "note": "CoCp₂ → C₁₀H₉Co* + H*, by C–H scission.", "r²SCAN+rVV10": -0.66, "rev-vdW-DF2": -0.8, "optB88-vdW": -0.83}]}]}